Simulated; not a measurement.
{"title": "Electromigration barriers: the Ta interstitial in TaSi2", "crystal": {"formula": "TaSi2", "structure": "C40", "space group": "P6_222 (180)", "r²SCAN conventional cell's edges in Å, and its angles": [4.777, 4.777, 6.557, 90.0, 90.0, 120.0]}, "method": "Plane-wave PAW DFT in our DFT code, in a periodic cell of 162 sites, at the perfect crystal's lattice at 0 K, with no spin–orbit coupling or zero-point energy. The learned potential PET-MAD proposed the starting structures, and gives none of the values. Structures and vibrations are r²SCAN's, without spin, with 0.25 eV of Gaussian smearing and k-points about 0.25 Å⁻¹ apart. Energies are single points on an interpolated mesh that is three times as fine, extrapolated from 0.15 eV of smearing to none, each with a search for lower electronic and magnetic states at 0.25 Å⁻¹. PBEsol and RPBE take those structures, scaled to their own volumes of the crystal. The smooth cutoff's middle is 360 eV in r²SCAN and 360 eV in the others. Each energy is corrected to zero pressure, by r²SCAN's stress and bulk modulus. The vibrations of the saddle of hop 8 and the saddle of hop 10 were run separately, in 68 minutes on an H100, and aren't among its listed runs.", "lab_check": "This method missed its lab check. The main method differed from the measured values of 12 energies of vacancies' formation and migration by 12% on average; 5 elements' activation energies of self-diffusion by 3% on average; 5 elements' diffusion coefficients at high temperatures by a factor of 6.9 on average (all too low); 7 tracers' activation energies in compounds by 27% on average (5 too high); and 4 tracers' diffusion coefficients in compounds by a factor of 110 on average (all too low). Those are in Al, Co, Cu, Mo, MoSi2, Ni2Si, Ni3Al, NiAl, TiAl and W, and we found no firm value for Ru, Rh or Ir. Only the compounds' tracers were outside our limits. Compounds were taken as exactly stoichiometric, though a slight excess of one element can move their energies by more than these misses.", "our_tests": "In r²SCAN, in five or six crystals of high symmetry, cells of over twice the size moved 24 single defects' formation energies by 2% on average (0.13 eV at most), and 10 vacancies' barriers by 2% (0.08 eV). One of those cells' 9 searches for an interstitial missed its lowest form, by 0.2 eV. Denser k-points moved such energies by under 1% on average, and prefactors by up to threefold. A second search, on another potential, repeated 20 of 20 defects' barriers, and VASP's single points differed on 13 by under 1% on average (0.04 eV at most). A search can still miss a lower form or route. ", "about": "As this defect travels it carries 1 Ta atom with it. A migration barrier is the highest saddle of the lowest route found on which the defect advances without end, over the lowest form that has the same atoms, which needn't lie on that route. How much it carries depends on its number too, so the activation energy adds its formation energy, with atoms taken from or given to the bulk. That is an effective energy at 300 °C, with the chemical potentials that the bulk's single defects set at the exact composition. Rates are from classical harmonic transition-state theory, with the forms in equilibrium with each other, and are poor for barriers under about 0.15 eV. All methods use r²SCAN's vibrations of all the free atoms, in which any mode under 1.0 THz counts as that, but for a saddle's unstable one. Diffusion is that of a walk on the listed hops. A hop with no prefactor of its own takes that of r²SCAN's limiting one, and a form with no vibrations of its own takes the entropy of r²SCAN's lowest. The walk's count of parallel paths can be threefold off. The temperatures stand for a working chip, an accelerated test and the hottest step in making its wiring, at zero pressure. The current's force isn't calculated here. Lengths are in Å, volumes in Å³, charges in e and moments in μB. Directions have three indices. Bader charges are rough, and are left out where the program found their basins unstable.", "search": {"about": "The potential tried the extra atom's hops, alone and in exchange with a neighbour. The defect could have at most two further misplaced atoms or empty sites, within about 5 Å. It sought no saddle over 7 eV. r²SCAN screened the likely hops by single points, and refined the lowest routes by climbing-image elastic bands.", "on the potential": {"forms": 16, "elastic bands": 526}, "in r²SCAN": {"single points": 37, "relaxations": 13, "elastic bands": 18}}, "effective formation energy of its lowest form, eV": {"r²SCAN": 6.93, "PBEsol": 6.84, "RPBE": 6.61, "spread": "0.32 eV, or 5% of their mean size"}, "supercell": [[0.0, 0.0, -13.1139], [-7.1649, -12.41, 0.0], [-14.3298, 0.0, 0.0]], "perfect crystal, in r²SCAN": {"Si": {"mean Bader charge": -0.47, "mean Bader volume": 14.7}, "Ta": {"mean Bader charge": 0.94, "mean Bader volume": 13.8}}, "forms, with energies over each method's lowest": [{"form": 1, "energy, eV": {"r²SCAN": 0.0, "PBEsol": 0.0, "RPBE": 0.0}, "in r²SCAN": {"parts": [{"part": "Ta interstitial", "neighbours": {"Si": "2 at 2.37, 4 at 2.71", "Ta": "2 at 2.59"}, "Bader charge": 0.44, "Bader volume": 14.8}], "dumbbell": "Ta and Si share Si's site, 2.37 Å apart along about ⟨1-22⟩.", "other atoms far off any site, with that distance": [["Si", 1.16], ["Si", 1.16]], "structure": {"elements, in order": "Si108Ta55", "positions": [[-15.6272, -4.7969, -1.0541], [-13.9609, -4.3562, -6.0827], [-14.3558, -6.9516, -3.2523], [-10.6539, -7.7127, -0.9766], [-13.1728, -7.635, -5.4905], [-11.9445, -5.4369, -9.8364], [-15.6827, -4.8097, -7.7666], [-13.066, -4.7896, -12.0201], [-14.3243, -6.9517, -9.8342], [-10.6705, -7.6584, -7.6883], [-13.1878, -7.608, -12.0224], [-7.1506, -5.4446, -3.2698], [-10.7512, -4.6421, -0.8948], [-8.2675, -4.794, -5.4696], [-9.3063, -7.1517, -3.4095], [-5.9101, -7.6212, -1.0824], [-8.2723, -7.6955, -5.5443], [-7.1586, -5.4515, -9.8386], [-10.7874, -4.8155, -7.6573], [-8.2905, -4.7975, -12.0123], [-9.5371, -6.9723, -9.8385], [-5.898, -7.631, -7.6577], [-8.4082, -7.6272, -12.0204], [-9.5596, -1.3089, -3.2798], [-13.1964, -0.647, -1.0858], [-10.6838, -0.6596, -5.4628], [-11.9943, -2.8423, -3.2491], [-8.291, -3.4829, -1.0929], [-10.7942, -3.5348, -5.4933], [-9.5386, -1.2936, -9.8326], [-13.2005, -0.648, -7.6497], [-10.6807, -0.6345, -12.024], [-11.8935, -2.7749, -9.8926], [-8.2918, -3.4783, -7.6568], [-10.7861, -3.4148, -11.9641], [-16.7641, -5.4217, -3.254], [-6.046, -4.7974, -1.0863], [-3.6015, -4.81, -5.4659], [-4.7785, -6.9714, -3.2692], [-15.4711, -7.6084, -1.0819], [-17.961, -7.6186, -5.4648], [-16.7519, -5.4708, -9.8809], [-6.037, -4.7918, -7.6514], [-3.54, -4.789, -12.0214], [-4.7776, -6.9682, -9.8357], [-15.4472, -7.6153, -7.6498], [-17.97, -7.6237, -12.0187], [-4.8128, -1.2846, -3.2735], [-8.4231, -0.6482, -1.0903], [-5.9475, -0.6382, -5.4676], [-7.1788, -2.8175, -3.2771], [-3.5718, -3.4826, -1.0624], [-6.0402, -3.4749, -5.4649], [-4.7856, -1.3046, -9.8346], [-8.4099, -0.6486, -7.6463], [-5.9183, -0.649, -12.0191], [-7.1674, -2.8221, -9.8348], [-3.5551, -3.4687, -7.6572], [-6.0364, -3.4801, -12.0172], [-14.3266, -9.5737, -3.2842], [-17.9648, -8.9269, -1.0907], [-15.458, -8.9204, -5.4584], [-16.7156, -11.0953, -3.2776], [-13.0861, -11.7471, -1.086], [-15.581, -11.7501, -5.465], [-14.3248, -9.573, -9.8386], [-17.9601, -8.9329, -7.6566], [-15.4577, -8.919, -12.0178], [-16.7135, -11.0876, -9.8329], [-13.0781, -11.7479, -7.6518], [-15.5751, -11.745, -12.0235], [-14.3482, -1.2835, -3.273], [-3.6596, -0.6502, -1.0848], [-1.14, -0.6413, -5.4727], [-2.5288, -2.7381, -3.1979], [-13.1064, -3.477, -1.0851], [-15.8713, -3.3615, -5.3321], [-14.3391, -1.3052, -9.8442], [-3.6449, -0.6554, -7.6601], [-1.1416, -0.6522, -12.0179], [-2.4009, -2.8218, -9.8359], [-12.9736, -3.3581, -7.8483], [-15.5993, -3.4724, -12.0178], [-9.5301, -9.6604, -3.2768], [-13.2014, -8.9124, -1.0928], [-10.6432, -8.9553, -5.4886], [-11.9475, -11.0905, -3.2777], [-8.2964, -11.761, -1.0912], [-10.8132, -11.7604, -5.4733], [-9.5421, -9.5969, -9.8351], [-13.1832, -8.9291, -7.6607], [-10.6915, -8.9696, -11.9758], [-11.9468, -11.1009, -9.8378], [-8.2965, -11.7712, -7.6562], [-10.8106, -11.7584, -12.0207], [-19.074, -9.6063, -3.275], [-8.3915, -8.9499, -1.0853], [-5.8713, -8.9467, -5.4691], [-7.1544, -11.1049, -3.2777], [-17.8517, -11.7444, -1.0963], [-20.3455, -11.7622, -5.4655], [-19.0974, -9.5866, -9.8373], [-8.395, -8.9709, -7.6801], [-5.9017, -8.9337, -12.0218], [-7.1604, -11.1043, -9.8392], [-17.8444, -11.7551, -7.6524], [-20.355, -11.7551, -12.0217], [-11.1248, -5.9942, -2.6617], [-15.5809, -6.1939, -5.4582], [-13.1291, -6.1721, -1.0935], [-11.9039, -8.3167, -3.2846], [-15.5147, -6.203, -12.023], [-13.1103, -6.1826, -7.6489], [-11.9442, -8.2643, -9.8334], [-10.5165, -6.2951, -5.5393], [-8.3701, -6.2199, -1.0912], [-7.1097, -8.3354, -3.2663], [-10.7294, -6.2092, -11.9837], [-8.3499, -6.2146, -7.6628], [-7.1533, -8.2877, -9.844], [-13.1396, -2.0685, -5.4645], [-10.7536, -2.0611, -1.0953], [-9.552, -4.1406, -3.2782], [-13.1402, -2.0614, -12.0276], [-10.7378, -2.0696, -7.6473], [-9.5447, -4.1371, -9.8288], [-5.9525, -6.2099, -5.4669], [-3.6019, -6.2064, -1.082], [-16.7042, -8.2618, -3.2727], [-5.9725, -6.2077, -12.0211], [-3.5824, -6.2024, -7.6534], [-16.7105, -8.2663, -9.8333], [-8.3722, -2.0746, -5.4668], [-5.9834, -2.0626, -1.0871], [-4.8122, -4.1304, -3.2653], [-8.3567, -2.0622, -12.0201], [-5.9814, -2.0617, -7.6489], [-4.7859, -4.1406, -9.8383], [-17.8972, -10.3429, -5.4693], [-15.5214, -10.3307, -1.0956], [-7.1739, 0.0125, -3.2732], [-17.9043, -10.3377, -12.0207], [-15.5157, -10.3337, -7.647], [-7.1652, 0.009, -9.8358], [-3.664, -2.0513, -5.4763], [-1.2072, -2.0654, -1.0798], [-14.5236, -3.982, -3.2031], [-3.6005, -2.0656, -12.0124], [-1.2011, -2.0854, -7.6508], [-14.3422, -4.1232, -9.8727], [-13.1331, -10.3237, -5.4699], [-10.7453, -10.3405, -1.0892], [-2.402, 0.0136, -3.2757], [-13.1333, -10.3317, -12.0231], [-10.7387, -10.359, -7.6605], [-2.3895, -0.003, -9.8352], [-8.3361, -10.3691, -5.4772], [-5.9597, -10.3478, -1.0936], [-11.9407, -0.0146, -3.2758], [-8.3578, -10.3519, -12.0182], [-5.9595, -10.3495, -7.6554], [-11.9371, 0.0051, -9.8363], [-12.5765, -5.2344, -4.3728]]}}}, {"form": 2, "energy, eV": {"r²SCAN": 0.24, "PBEsol": 0.29, "RPBE": 0.2}, "in r²SCAN": {"parts": ["Ta on Si's site", {"part": "Si interstitial", "neighbours": {"Si": "4 at 2.23", "Ta": "4 at 2.65"}}], "the parts' distances from each other, from an antisite's lattice site": [3.86]}}, {"form": 3, "energy, eV": {"r²SCAN": 0.35, "PBEsol": 0.37, "RPBE": 0.27}, "in r²SCAN": {"parts": [{"part": "Ta interstitial", "neighbours": {"Si": "1 at 2.41, 1 at 2.43, 1 at 2.46, 1 at 2.50", "Ta": "1 at 2.58, 1 at 2.67, 1 at 2.85"}}], "dumbbell": "Ta and Si share Si's site, 2.43 Å apart along about ⟨-212⟩.", "other atoms far off any site, with that distance": [["Si", 1.48]]}}, {"form": 4, "energy, eV": {"r²SCAN": 0.36, "PBEsol": 0.31, "RPBE": 0.28}, "in r²SCAN": {"parts": [{"part": "Ta interstitial", "neighbours": {"Si": "2 at 2.28, 2 at 2.57, 2 at 2.69", "Ta": "1 at 2.55, 1 at 2.66"}}], "dumbbell": "Ta and Si share Si's site, 2.28 Å apart.", "other atoms far off any site, with that distance": [["Si", 1.12], ["Si", 1.12]]}}, {"form": 5, "energy, eV": {"r²SCAN": 0.44, "PBEsol": 0.38, "RPBE": 0.34}, "in r²SCAN": {"parts": [{"part": "Ta interstitial", "neighbours": {"Si": "2 at 2.28, 2 at 2.57, 2 at 2.68", "Ta": "2 at 2.60"}}], "dumbbell": "Ta and Si share Si's site, 2.28 Å apart.", "other atoms far off any site, with that distance": [["Si", 1.13], ["Si", 1.13]]}}, {"form": 6, "energy, eV": {"r²SCAN": 0.47, "PBEsol": 0.43, "RPBE": 0.37}, "in r²SCAN": {"parts": ["Ta on Si's site", {"part": "Si interstitial", "neighbours": {"Si": "2 at 2.20, 1 at 2.23", "Ta": "1 at 2.38, 2 at 2.54"}}], "the parts' distances from each other, from an antisite's lattice site": [1.92], "other atoms far off any site, with that distance": [["Si", 0.74], ["Si", 0.71]]}}, {"form": 7, "energy, eV": {"r²SCAN": 0.67, "PBEsol": 0.59, "RPBE": 0.54}, "in r²SCAN": {"parts": ["Ta on Si's site", {"part": "Si interstitial", "neighbours": {"Si": "4 at 2.22", "Ta": "3 at 2.57, 1 at 2.66"}}], "the parts' distances from each other, from an antisite's lattice site": [4.26]}}, {"form": 8, "energy, eV": {"r²SCAN": 0.88, "PBEsol": 0.79, "RPBE": 0.73}, "in r²SCAN": {"parts": ["Ta on Si's site", {"part": "Si interstitial", "neighbours": {"Si": "4 at 2.21", "Ta": "4 at 2.60"}}], "the parts' distances from each other, from an antisite's lattice site": [6.45]}}], "hops, with energies likewise": [{"hop": 1, "from form": 4, "to form": 4, "moves": ["Si goes 1.58 Å along about ⟨201⟩", "Si goes 1.57 Å along about ⟨20-1⟩"], "saddle, eV": {"r²SCAN": 0.45, "PBEsol": 0.4, "RPBE": 0.34}, "note": "To within 0.15 Å, its saddle is also that of hop 2, and they share its rate in the diffusion."}, {"hop": 2, "from form": 5, "to form": 4, "moves": ["Si goes 1.57 Å along about ⟨201⟩"], "saddle, eV": {"r²SCAN": 0.45, "PBEsol": 0.4, "RPBE": 0.34}, "note": "To within 0.15 Å, its saddle is also that of hop 1, and they share its rate in the diffusion."}, {"hop": 3, "from form": 3, "to form": 6, "moves": ["Ta goes 0.9 Å along about ⟨11-1⟩, from off the sites to Si's site"], "saddle, eV": {"r²SCAN": 0.54, "PBEsol": 0.5, "RPBE": 0.43}}, {"hop": 4, "from form": 7, "to form": 6, "moves": ["Si goes 1.06 Å along about ⟨-122⟩, from off the sites to Si's site", "Si goes 1.04 Å, from Si's site to off the sites"], "saddle, eV": {"r²SCAN": 0.68, "PBEsol": 0.61, "RPBE": 0.55}}, {"hop": 5, "from form": 3, "to form": 3, "moves": ["Si goes 1.36 Å, from Si's site to off the sites", "Si goes 1.36 Å along about ⟨-122⟩, from off the sites to Si's site", "Ta goes 1.3 Å along about ⟨20-1⟩"], "saddle, eV": {"r²SCAN": 0.84, "PBEsol": 0.72, "RPBE": 0.62}}, {"hop": 6, "from form": 1, "to form": 4, "moves": ["Ta goes 1.64 Å", "Si goes 1.17 Å, from Si's site to off the sites", "Si goes 1.07 Å along about ⟨1-11⟩, from off the sites to Si's site"], "saddle, eV": {"r²SCAN": 0.91, "PBEsol": 0.79, "RPBE": 0.75}, "r²SCAN Vineyard prefactor from form 1, THz": 67.0}, {"hop": 7, "from form": 2, "to form": 8, "moves": ["Si goes 1.37 Å, from off the sites to Si's site", "Si goes 1.25 Å along about ⟨-111⟩, from Si's site to off the sites"], "saddle, eV": {"r²SCAN": 0.96, "PBEsol": 0.88, "RPBE": 0.8}}, {"hop": 8, "from form": 2, "to form": 1, "moves": ["Si goes 1.5 Å, from off the sites to Si's site", "Si goes 1.43 Å, from Si's site to off the sites", "Ta goes 1.19 Å, from Si's site to off the sites", "Si goes 1.02 Å, from Si's site to off the sites"], "saddle, eV": {"r²SCAN": 0.99, "PBEsol": 1.01, "RPBE": 0.89}, "r²SCAN Vineyard prefactor from form 1, THz": 7.5}, {"hop": 9, "from form": 3, "to form": 1, "moves": ["Ta goes 1.77 Å", "Si goes 1.47 Å along about ⟨-111⟩, from off the sites to Si's site", "Si goes 1.07 Å, from Si's site to off the sites", "Si goes 1.06 Å, from Si's site to off the sites"], "saddle, eV": {"r²SCAN": 0.98, "PBEsol": 0.85, "RPBE": 0.69}, "r²SCAN Vineyard prefactor from form 1, THz": 14.0, "note": "To within 0.15 Å, its saddle is also that of this hop in another orientation, and they share its rate in the diffusion."}, {"hop": 10, "from form": 7, "to form": 8, "moves": ["Si goes 2.67 Å, from Si's site to Si's site", "Si goes 1.8 Å along about ⟨1-11⟩, from off the sites to Si's site", "Si goes 1.77 Å along about ⟨-111⟩, from Si's site to off the sites"], "saddle, eV": {"r²SCAN": 1.06, "PBEsol": 0.99, "RPBE": 0.92}, "r²SCAN Vineyard prefactor from form 1, THz": 31.0}], "directions": {"in the basal plane": {"the hops in one period of r²SCAN's route, each in some orientation and sense": [9, 6, 1, 6, 9, 5], "limiting hop": {"r²SCAN": 9, "PBEsol": 9, "RPBE": 6}, "migration barrier, eV": {"r²SCAN": 0.98, "PBEsol": 0.85, "RPBE": 0.75, "spread": "0.23 eV, or 27% of their mean size"}, "activation energy, with its formation, eV": {"r²SCAN": 7.92, "PBEsol": 7.69, "RPBE": 7.36, "spread": "0.56 eV, or 7% of their mean size"}, "r²SCAN migration volume": 6.1, "rates": {"r²SCAN unstable mode, i THz": 2.0, "r²SCAN Vineyard prefactor from form 1, in the fixed cell, THz": 14.0, "modes too soft to be harmonic, which count as 1.0 THz, with a slightly unstable one negative": [0.9], "prefactor with thermal expansion, as used, THz": 120.0, "prefactor in a method with another limiting hop or lowest form, from r²SCAN's vibrations of those, with thermal expansion, as used, THz": {"RPBE": 110.0}, "log10 of the passages over one such saddle each way, per second, over the number of defects in the lowest form": {"100 °C": {"r²SCAN": 0.8, "PBEsol": 2.6, "RPBE": 3.9, "spread": 3.1}, "300 °C": {"r²SCAN": 5.4, "PBEsol": 6.6, "RPBE": 7.5, "spread": 2.1}, "400 °C": {"r²SCAN": 6.7, "PBEsol": 7.7, "RPBE": 8.4, "spread": 1.7}}}, "log10 of the defect's own diffusion coefficient at 300 °C, in cm²/s": {"r²SCAN": -10.1, "PBEsol": -9.0, "RPBE": -8.0}, "limiting saddle, in r²SCAN": {"moving atoms": [{"element": "Ta", "off the straight line": 0.29, "neighbours": {"Si": "4 at 2.28 to 2.31", "Ta": "1 at 2.70, 2 at 2.74, 1 at 2.78"}, "Bader charge": -0.1, "Bader volume": 15.0}, {"element": "Si", "off the straight line": 0.26, "neighbours": {"Ta": "1 at 2.30, 1 at 2.46, 1 at 2.61, 1 at 2.82, 1 at 2.91", "Si": "1 at 2.32, 1 at 2.50, 1 at 2.81, 1 at 2.92"}, "Bader charge": -0.5, "Bader volume": 14.0}, {"element": "Si", "off the straight line": 0.12, "neighbours": {"Si": "1 at 2.28, 1 at 2.47, 2 at 2.84", "Ta": "1 at 2.29, 1 at 2.47, 1 at 2.59, 1 at 2.73, 1 at 2.89"}, "Bader charge": -0.66, "Bader volume": 14.3}, {"element": "Si", "off the straight line": 0.16, "neighbours": {"Si": "1 at 2.28, 1 at 2.53, 1 at 2.76, 1 at 2.90", "Ta": "1 at 2.28, 1 at 2.45, 1 at 2.59, 1 at 2.76"}, "Bader charge": -0.65, "Bader volume": 14.4}], "structure": {"elements, in order": "Si108Ta55", "positions": [[-11.9287, -5.4453, -3.2787], [-15.5776, -4.7928, -1.1021], [-13.0413, -4.7727, -5.4746], [-14.3114, -6.9784, -3.2868], [-10.6764, -7.6181, -1.0938], [-13.0984, -7.5837, -5.4641], [-11.9088, -5.4169, -9.8593], [-15.5957, -4.7685, -7.6683], [-13.0648, -4.7822, -12.0447], [-14.2119, -6.8657, -9.9573], [-10.6633, -7.6176, -7.6608], [-13.1714, -7.6283, -12.0544], [-7.2015, -5.4053, -3.2588], [-10.8079, -4.7886, -1.0961], [-8.3343, -4.7687, -5.4617], [-9.5531, -6.9578, -3.2766], [-5.9494, -7.6291, -1.0517], [-8.4285, -7.6211, -5.4613], [-7.1737, -5.4452, -9.8364], [-10.768, -4.7838, -7.6563], [-8.2951, -4.7876, -12.0212], [-9.546, -6.9553, -9.8425], [-5.9463, -7.6146, -7.6337], [-8.4285, -7.6183, -12.0221], [-9.5515, -1.3088, -3.2682], [-13.1877, -0.6625, -1.1082], [-10.6997, -0.7065, -5.4554], [-11.9457, -2.8283, -3.2844], [-8.305, -3.4756, -1.0855], [-10.8038, -3.4768, -5.4639], [-9.5504, -1.3179, -9.8511], [-13.1983, -0.6777, -7.6695], [-10.6802, -0.652, -12.0367], [-11.9375, -2.8175, -9.852], [-8.3023, -3.4719, -7.6552], [-10.8006, -3.4787, -12.0339], [-16.7242, -5.4641, -3.2747], [-6.0404, -4.7819, -1.0685], [-3.5071, -4.6837, -5.4665], [-4.9304, -6.8804, -3.1267], [-15.4656, -7.6299, -1.1107], [-18.1948, -7.1609, -5.1174], [-16.7151, -5.4735, -9.8354], [-6.0689, -4.7667, -7.6454], [-3.5239, -4.7947, -12.0087], [-4.7781, -6.9808, -9.8161], [-15.0983, -7.5178, -7.9203], [-17.9693, -7.6319, -12.0102], [-4.7731, -1.3201, -3.2682], [-8.4238, -0.65, -1.0877], [-5.9066, -0.6666, -5.453], [-7.1717, -2.8087, -3.27], [-3.5153, -3.4859, -1.0841], [-6.0345, -3.4593, -5.4513], [-4.7786, -1.309, -9.8364], [-8.3931, -0.691, -7.654], [-5.916, -0.6587, -12.0135], [-7.1614, -2.8254, -9.835], [-3.5341, -3.4293, -7.6608], [-6.0224, -3.4746, -12.0127], [-14.2205, -9.6709, -3.1696], [-17.9707, -8.9154, -1.1124], [-15.1405, -9.0716, -5.2161], [-16.7134, -11.0744, -3.2839], [-13.0655, -11.765, -1.0775], [-15.5947, -11.7845, -5.4536], [-14.3081, -9.5689, -9.8374], [-18.1355, -9.4579, -8.0097], [-15.4642, -8.9171, -12.0115], [-16.7225, -11.0886, -9.8536], [-13.0396, -11.7761, -7.6477], [-15.5757, -11.7549, -12.022], [-14.3268, -1.3128, -3.2866], [-3.636, -0.6592, -1.0871], [-1.1368, -0.6664, -5.4658], [-2.3859, -2.8225, -3.2701], [-13.0826, -3.4792, -1.1081], [-15.563, -3.4504, -5.4697], [-14.3347, -1.3281, -9.8505], [-3.6364, -0.6626, -7.6559], [-1.1386, -0.6619, -12.0347], [-2.3863, -2.83, -9.8513], [-13.0718, -3.473, -7.6666], [-15.5883, -3.4878, -12.0337], [-9.5482, -9.5925, -3.2784], [-13.1725, -8.9207, -1.0688], [-10.6653, -8.932, -5.4601], [-11.911, -11.1303, -3.2622], [-8.2957, -11.7602, -1.099], [-10.7694, -11.7656, -5.4644], [-9.5501, -9.5897, -9.8435], [-13.0868, -8.9735, -7.6561], [-10.6742, -8.9301, -12.0277], [-11.9253, -11.1034, -9.8442], [-8.3282, -11.777, -7.6588], [-10.8056, -11.7595, -12.0247], [-19.1117, -9.5646, -3.3046], [-8.4306, -8.9294, -1.0973], [-5.9508, -8.9317, -5.4868], [-7.1754, -11.1026, -3.2826], [-17.8541, -11.7524, -1.1111], [-20.3951, -11.7782, -5.4745], [-19.2512, -9.6513, -9.9879], [-8.4248, -8.9272, -7.6578], [-5.9491, -8.9198, -12.067], [-7.1955, -11.1394, -9.8602], [-17.8317, -11.8829, -7.6463], [-20.3682, -11.7652, -12.0509], [-13.1302, -6.207, -1.1043], [-11.915, -8.2824, -3.2596], [-15.5244, -6.204, -12.0455], [-13.0447, -6.1801, -7.6666], [-11.9121, -8.2661, -9.8635], [-10.7381, -6.2027, -5.4681], [-8.364, -6.2015, -1.0856], [-7.1849, -8.2669, -3.2658], [-10.7412, -6.2022, -12.0324], [-8.3582, -6.2035, -7.6483], [-7.1815, -8.2807, -9.8514], [-13.1339, -2.0716, -5.4711], [-10.7551, -2.0679, -1.0991], [-9.561, -4.1169, -3.2706], [-13.134, -2.0692, -12.0345], [-10.7357, -2.0909, -7.6669], [-9.5461, -4.1195, -9.8483], [-6.079, -6.1627, -5.4541], [-3.5865, -6.1965, -1.0673], [-16.7212, -8.2654, -3.2987], [-5.9703, -6.2064, -12.005], [-3.6894, -6.0855, -7.6518], [-16.7162, -8.2802, -9.8241], [-8.3644, -2.0689, -5.4564], [-5.9699, -2.0686, -1.0865], [-4.7885, -4.1082, -3.2544], [-8.3489, -2.0662, -12.023], [-5.9704, -2.0647, -7.6502], [-4.7773, -4.1504, -9.828], [-18.0079, -10.4518, -5.4682], [-15.524, -10.343, -1.0771], [-7.1557, -0.0185, -3.2626], [-17.9168, -10.3506, -12.0536], [-15.4296, -10.4008, -7.6517], [-7.1675, 0.021, -9.8268], [-3.572, -2.0493, -5.4525], [-1.1841, -2.0711, -1.0984], [-14.3333, -4.1589, -3.2963], [-3.5892, -2.0698, -12.0216], [-1.1982, -2.0689, -7.6643], [-14.3197, -4.118, -9.8586], [-13.0512, -10.3676, -5.453], [-10.7419, -10.346, -1.0888], [-2.3819, -0.0181, -3.273], [-13.1282, -10.3413, -12.018], [-10.7343, -10.3478, -7.653], [-2.3934, -0.0198, -9.8489], [-8.3574, -10.3439, -5.4709], [-5.9708, -10.3411, -1.1149], [-11.9416, 0.0161, -3.2931], [-8.362, -10.3464, -12.034], [-6.0674, -10.3817, -7.6656], [-11.9511, -0.0281, -9.8652], [-15.4313, -6.1555, -5.4771], [-16.8175, -8.2487, -6.5758]]}}}, "along c": {"the hops in one period of r²SCAN's route, each in some orientation and sense": [6, 6, 6, 6, 6, 6], "limiting hop": {"r²SCAN": 6, "PBEsol": 6, "RPBE": 6}, "migration barrier, eV": {"r²SCAN": 0.91, "PBEsol": 0.79, "RPBE": 0.75, "spread": "0.16 eV, or 20% of their mean size"}, "activation energy, with its formation, eV": {"r²SCAN": 7.84, "PBEsol": 7.63, "RPBE": 7.36, "spread": "0.48 eV, or 6% of their mean size"}, "r²SCAN migration volume": 1.3, "rates": {"r²SCAN unstable mode, i THz": 1.2, "r²SCAN Vineyard prefactor from form 1, in the fixed cell, THz": 67.0, "prefactor with thermal expansion, as used, THz": 110.0, "log10 of the passages over one such saddle each way, per second, over the number of defects in the lowest form": {"100 °C": {"r²SCAN": 1.8, "PBEsol": 3.4, "RPBE": 3.9, "spread": 2.1}, "300 °C": {"r²SCAN": 6.0, "PBEsol": 7.1, "RPBE": 7.5, "spread": 1.5}, "400 °C": {"r²SCAN": 7.2, "PBEsol": 8.1, "RPBE": 8.4, "spread": 1.2}}}, "log10 of the defect's own diffusion coefficient at 300 °C, in cm²/s": {"r²SCAN": -9.6, "PBEsol": -8.5, "RPBE": -8.2}, "limiting saddle, in r²SCAN": {"moving atoms": [{"element": "Ta", "off the straight line": 0.39, "neighbours": {"Si": "1 at 2.37, 1 at 2.45, 1 at 2.46, 1 at 2.74, 1 at 2.94, 2 at 2.96", "Ta": "1 at 2.56, 1 at 2.77, 1 at 2.81, 1 at 2.94"}}, {"element": "Si", "off the straight line": 0.22, "neighbours": {"Ta": "1 at 2.45, 1 at 2.52, 1 at 2.54, 1 at 2.60, 1 at 2.90, 1 at 3.09", "Si": "2 at 2.64, 1 at 2.72, 1 at 2.75, 1 at 3.11"}}, {"element": "Si", "off the straight line": 0.12, "neighbours": {"Si": "1 at 2.43, 1 at 2.69, 1 at 2.78, 1 at 2.88, 1 at 3.06", "Ta": "1 at 2.46, 1 at 2.52, 1 at 2.66, 1 at 2.72, 1 at 2.74, 1 at 2.96"}}], "structure": {"elements, in order": "Si108Ta55", "positions": [[-15.6204, -4.7918, -1.092], [-13.3367, -4.8075, -5.6542], [-14.289, -6.8875, -3.3137], [-10.715, -7.9311, -0.8096], [-13.1777, -7.5737, -5.4766], [-11.94, -5.4324, -9.8617], [-15.6244, -4.7962, -7.6929], [-13.0828, -4.7614, -12.0244], [-14.3457, -6.9632, -9.8626], [-10.6741, -7.626, -7.6864], [-13.1904, -7.6088, -12.0243], [-7.1329, -5.4379, -3.2898], [-10.8255, -4.4753, -0.8802], [-8.3059, -4.8061, -5.4873], [-9.2812, -7.1502, -3.6394], [-5.9057, -7.6191, -1.1005], [-8.252, -7.6988, -5.6381], [-7.1671, -5.4431, -9.8544], [-10.8206, -4.7985, -7.6749], [-8.3155, -4.7924, -12.0267], [-9.5609, -6.9639, -9.8601], [-5.9001, -7.6263, -7.6802], [-8.4206, -7.6229, -12.0325], [-9.5266, -1.27, -3.2575], [-13.204, -0.6152, -1.081], [-10.6822, -0.6332, -5.462], [-11.8783, -2.4632, -3.2442], [-8.2586, -3.4639, -1.0604], [-10.762, -3.5374, -5.4775], [-9.5589, -1.2975, -9.8152], [-13.202, -0.6636, -7.6433], [-10.6764, -0.5952, -11.9967], [-11.9705, -2.7972, -9.8113], [-8.301, -3.4771, -7.6507], [-10.8061, -3.3621, -11.9003], [-16.7678, -5.4531, -3.2959], [-6.027, -4.7924, -1.0931], [-3.5732, -4.7912, -5.4859], [-4.7762, -6.9585, -3.2941], [-15.4476, -7.5955, -1.112], [-17.9661, -7.6158, -5.4834], [-16.7319, -5.4484, -9.8579], [-6.0449, -4.7893, -7.6695], [-3.533, -4.7912, -12.0285], [-4.7811, -6.9601, -9.8568], [-15.4643, -7.6228, -7.6733], [-17.972, -7.6061, -12.0317], [-4.7947, -1.2919, -3.2879], [-8.4061, -0.6285, -1.0816], [-5.9321, -0.6441, -5.4713], [-7.1539, -2.8064, -3.279], [-3.5473, -3.4787, -1.0923], [-6.0427, -3.477, -5.4802], [-4.7881, -1.3126, -9.8402], [-8.421, -0.6577, -7.6431], [-5.925, -0.6543, -12.021], [-7.1723, -2.8265, -9.8354], [-3.5475, -3.4746, -7.672], [-6.0408, -3.4777, -12.0222], [-14.3162, -9.5508, -3.2926], [-17.9593, -8.9135, -1.0973], [-15.4637, -8.9162, -5.4779], [-16.7025, -11.0624, -3.2845], [-13.0732, -11.7514, -1.0925], [-15.5748, -11.7482, -5.4652], [-14.3343, -9.5777, -9.8401], [-17.9677, -8.9306, -7.6653], [-15.4655, -8.9125, -12.0311], [-16.7218, -11.0894, -9.8321], [-13.0862, -11.7512, -7.6517], [-15.5778, -11.7296, -12.0175], [-14.3603, -1.2694, -3.2926], [-3.6429, -0.6753, -1.1023], [-1.154, -0.6562, -5.4818], [-2.4728, -2.7821, -3.2799], [-13.1385, -3.4698, -1.1428], [-15.6721, -3.4755, -5.5323], [-14.3338, -1.302, -9.8498], [-3.6533, -0.6526, -7.6621], [-1.1405, -0.6603, -12.0265], [-2.4002, -2.8284, -9.8498], [-13.0886, -3.4725, -7.6744], [-15.5928, -3.4726, -12.0329], [-9.5514, -9.6476, -3.2893], [-13.2057, -8.9182, -1.1031], [-10.6958, -8.9253, -5.4843], [-11.9479, -11.0844, -3.2851], [-8.3025, -11.7587, -1.0966], [-10.8204, -11.756, -5.4768], [-9.5341, -9.6067, -9.8184], [-13.203, -8.9313, -7.6555], [-10.6996, -9.0714, -11.8936], [-11.9533, -11.1104, -9.8329], [-8.3004, -11.7659, -7.6617], [-10.8223, -11.7879, -12.0182], [-19.0746, -9.5774, -3.2824], [-8.3782, -8.9529, -1.1037], [-5.8747, -8.9452, -5.486], [-7.169, -11.085, -3.2901], [-17.842, -11.6992, -1.09], [-20.3651, -11.7715, -5.4777], [-19.1104, -9.579, -9.8412], [-8.418, -8.97, -7.7032], [-5.9068, -8.9243, -12.0284], [-7.1659, -11.1072, -9.8438], [-17.8555, -11.7528, -7.6516], [-20.3548, -11.7375, -12.0202], [-10.6822, -6.2498, -2.2184], [-15.5902, -6.2084, -5.4995], [-13.1165, -6.1829, -1.0698], [-11.9106, -8.2333, -3.2754], [-15.5218, -6.1947, -12.0353], [-13.1435, -6.2334, -7.7214], [-11.9522, -8.2708, -9.8341], [-10.7342, -6.2222, -5.5566], [-8.3526, -6.2238, -1.1219], [-7.1234, -8.3129, -3.2942], [-10.7576, -6.1897, -12.0364], [-8.3574, -6.2042, -7.6934], [-7.1679, -8.2759, -9.8548], [-13.174, -2.0994, -5.4665], [-10.7502, -1.973, -1.0275], [-9.4835, -4.1014, -3.2306], [-13.1358, -2.0496, -12.0285], [-10.7631, -2.0703, -7.627], [-9.5519, -4.1295, -9.823], [-5.9618, -6.2045, -5.4916], [-3.5972, -6.1991, -1.1002], [-16.7091, -8.2534, -3.2861], [-5.9838, -6.2026, -12.0305], [-3.5994, -6.2031, -7.6725], [-16.7268, -8.2696, -9.8486], [-8.3856, -2.0796, -5.4535], [-5.9678, -2.0641, -1.0917], [-4.7969, -4.1267, -3.2858], [-8.3635, -2.0498, -12.0085], [-5.9825, -2.0626, -7.6549], [-4.7857, -4.1375, -9.8511], [-17.8952, -10.3311, -5.4779], [-15.5078, -10.3216, -1.1031], [-7.1625, 0.0295, -3.2757], [-17.9032, -10.316, -12.0178], [-15.5227, -10.3451, -7.6525], [-7.1725, 0.0045, -9.834], [-3.6254, -2.0626, -5.4856], [-1.1911, -2.067, -1.1107], [-14.5384, -4.0372, -3.3203], [-3.5975, -2.0737, -12.0249], [-1.2073, -2.0614, -7.6742], [-14.3397, -4.13, -9.8447], [-13.1381, -10.3325, -5.4731], [-10.7273, -10.3928, -1.0904], [-2.4, 0.0122, -3.2882], [-13.1452, -10.3456, -12.0213], [-10.7474, -10.3494, -7.6594], [-2.3942, -0.0062, -9.8403], [-8.3532, -10.3541, -5.4895], [-5.9712, -10.3282, -1.0992], [-11.9375, 0.0572, -3.2694], [-8.3604, -10.3509, -12.022], [-5.9687, -10.3518, -7.6633], [-11.9495, 0.0105, -9.8255], [-12.1267, -4.883, -3.5141]]}}}}, "for reference, copper's vacancy, calculated alike": {"migration barrier, eV": {"r²SCAN": 0.81, "PBEsol": 0.82, "RPBE": 0.69}, "activation energy, with its formation, eV": {"r²SCAN": 1.96, "PBEsol": 2.07, "RPBE": 1.68}}, "doubts": ["Some of these results are doubtful; see the notes after them."], "notes_on_the_results": {"doubts": ["The potential's search left paths untried or unsettled that might be lower."]}, "run_times": ["r²SCAN relaxation of the crystal, and its stresses in each functional, in our DFT code (9 atoms): 90 s on 16 vCPUs (AMD EPYC).", "r²SCAN relaxation in our DFT code (162 atoms): 30 s on 16 vCPUs (AMD EPYC).", "r²SCAN single point, with a search for lower electronic states, in our DFT code, 19 runs (162 to 163 atoms): 31 to 42 s each on one H200.", "PBEsol single point, with a search for lower electronic states, in our DFT code, 19 runs (162 to 163 atoms): 19 to 30 s each on one H200.", "RPBE single point, with a search for lower electronic states, in our DFT code, 19 runs (162 to 163 atoms): 19 to 30 s each on one H200.", "r²SCAN vibrations in our DFT code, 5 runs (162 to 163 atoms): 19 to 1,925 s each on one H200.", "search for forms and paths on a learned potential (163 atoms): 14,548 s on 16 vCPUs (AMD EPYC).", "r²SCAN single points on proposed structures in our DFT code, 7 runs (163 atoms): 11 to 23 s each on one H200.", "r²SCAN relaxation in our DFT code, 13 runs (163 atoms): 10 to 17 s each on one H200.", "r²SCAN climbing-image elastic band in our DFT code, 17 runs (163 atoms): 26 to 73 s each on one H200.", "r²SCAN climbing-image elastic band in our DFT code (163 atoms): 38 s on one H100."]}